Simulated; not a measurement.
{"reaction": "Ti(CH3)2Cp2 + Zn(C2H5)2 → Ti(C2H5)(CH3)Cp2 + Zn(C2H5)(CH3)", "what": "Exchange of ligands in the gas: CH3 on Ti changes places with C2H5 on the Zn of Zn(C2H5)2.", "abbreviations": {"Cp": "cyclopentadienyl, C5H5"}, "about": "One reaction of two uncharged molecules in the gas. The first is a precursor for atomic layer or chemical vapour deposition, a fragment of one or the product of its earlier exchanges, and the other a co-reactant, etchant, by-product or radical that it may meet. Such reactions run where doses overlap, and are only analogues of those on a surface. The reaction was listed by rule, so the same pair may react faster in another way, and its molecules may never have been made. Each is taken as a monomer, though some, such as BH3 and many of Al's, dimerise. Formulas show which atoms are joined, and no multiple bonds.", "method": {"program": "PySCF 2.15.1, in Gaussian basis sets with density fitting. Elements beyond Kr have scalar-relativistic core potentials, and lighter ones no relativity.", "search": "The learned potential OrbMol-v2 searched each molecule's shapes, conformers and spins. It sought the path from random guesses with the bonds half made, and by drawing the free molecules together, and followed each saddle down on both sides. Isomers of one complex are taken to interconvert freely.", "structures": "The lowest few forms of each molecule and the lowest path's saddles were relaxed in ωB97X-D3(BJ), in def2-TZVP with def2-SVP on C and H. So were that path's intermediates, and the reactants' complex and the deepest one where the potential binds them by over 34 kJ/mol, in one whole spin. That functional also gave the harmonic vibrations (by finite differences), the dipoles, the Mayer bond orders and the Hirshfeld charges, whose free atoms are spherical, spin-restricted Hartree–Fock ones.", "energies": "Single points on those structures in def2-TZVPD, with no counterpoise correction. ωB97M-V is the main method, and each molecule has the spin that is lowest in it. Open shells are unrestricted, and so is a singlet saddle, pair's complex or molecule with a partly filled d shell, where ωB97X-D3(BJ) finds that lower. Those states were tested for stability only in that functional, from which the others start. The d⁰ molecules of Cr, Ru and Os were tested too, unless a doubt says otherwise, but are taken as open shells only where all four functionals prefer that by 8 kJ/mol or more, since exact exchange favours it. Other singlet molecules are restricted and untested. r²SCAN has no exact exchange, and usually puts barriers too low. Spin–orbit coupling is left out, but for the levels of free O, OH and halogen atoms, which are from separate first-order PBE0 runs in our DFT code.", "thermal_terms": "Ideal gases at 1 bar, of rigid rotors with unscaled harmonic vibrations, each in one conformer. The entropy of modes under about 100 cm⁻¹ is damped by Grimme's formula. All the methods share these terms.", "rates": "Transition-state theory from the free reactants over each saddle, with Eckart's tunnelling. That is in series with their meeting, as hard spheres 5 Å across, and with the products' parting, by detailed balance with such a meeting (or for a single product, with its falling apart at kT/h). They're forward rates, in the limit of high pressure, with any complex in a steady state. An error of 10 kJ/mol changes one eightfold at 300 °C. The shared entropies' error can be tenfold too, and isn't in the spread."}, "known_errors": ["Against measurements on small molecules, ωB97M-V missed three of our five marks. Its reaction enthalpies are off by 7 kJ/mol on average (8%) in 27 cases with no transition metal, which passed, and by 20 (24%) in 14 with one, which missed. Its 16 rates of abstraction are off threefold on average, which passed. Its 12 other rates are off twentyfold, and their changes between like cases by 106%, which missed. The worst are its only two of transition metals: Ti(NMe2)4 with NH3 is ten million times too slow, for no known reason, and Fe(CO)4 with H2, which changes spin, 20,000 times too fast. Its 20 activation energies are off by 7 kJ/mol (42%), which missed. In that order CCSD(T), which lacks that Ti case, is off by 6%, 16%, elevenfold, eightfold and 21%. Four more cases have no calculated rate. Nearly all the rates are of silanes and germanes, and none is of Mo, W, Ru, Rh or Ir, nor of an exchange between centres, a silylation, an addition to an oxo or a transfer of O.", "In 47 random cases with a rate, most of them small, a separate search from other random starts gave one over ten times higher in 1 (2%), by 300,000 times, and over ten times lower in 2.", "DFT refines only the potential's lowest saddle for a stage, unless that fails. "], "molecules": {"Ti(CH3)2Cp2": {"spin": "singlet", "reacting_bonds": ["Ti–C 2.14 Å, order 1.11"], "dipole_D": 1.65, "symmetry_number": 2}, "Zn(C2H5)2": {"spin": "singlet", "reacting_bonds": ["Zn–C 1.96 Å, order 0.97"], "charges_e": ["Zn +0.48"], "dipole_D": 0.13, "symmetry_number": 2}, "Ti(C2H5)(CH3)Cp2": {"spin": "singlet", "reacting_bonds": ["Ti–C 2.16 Å, order 1.04"], "dipole_D": 1.53, "symmetry_number": 1}, "Zn(C2H5)(CH3)": {"spin": "singlet", "reacting_bonds": ["Zn–C 1.94 Å, order 1.01"], "charges_e": ["Zn +0.48"], "dipole_D": 0.09, "symmetry_number": 1}}, "reaction_enthalpy_at_298_K_kJ_mol": {"ωB97M-V": -8.4, "PW6B95-D3(BJ)": -8.9, "PBE0-D3(BJ)": -6.9, "r²SCAN-D4": -7.0, "range": "2.0 kJ/mol, of values near zero", "signs": "agree"}, "of_which_zero_point_kJ_mol": 0.3, "reaction_entropy_at_298_K_J_mol_K": 0.4, "ωB97M-V_reaction_free_energy_at_1_bar_kJ_mol": {"100 °C": -8.7, "200 °C": -9.0, "300 °C": -9.3, "400 °C": -9.6}, "paths": [{"whole_spin": "singlet", "tries": 248, "path": "The lowest found. A lower one may exist.", "stages": [{"imaginary_mode_cm-1": "103i", "enthalpy_over_the_free_reactants_at_298_K_kJ_mol": {"ωB97M-V": 92.5, "PW6B95-D3(BJ)": 67.3, "PBE0-D3(BJ)": 86.4, "r²SCAN-D4": 77.5, "range": "25.2 kJ/mol, 31% of their mean size", "signs": "agree"}, "of_which_zero_point_kJ_mol": 10.9, "entropy_at_298_K_J_mol_K": -224.4, "parting": ["Ti–C 2.70 Å, order 0.47", "Zn–C 2.09 Å, order 0.53"], "forming": ["Ti–C 2.62 Å, order 0.49", "Zn–C 2.11 Å, order 0.62"], "other_bonds_between_the_two": ["Ti–Zn 2.65 Å, order 0.24"], "charge_on_the_first_reactants_atoms_e": 0.05, "structure_Å": "Ti 0.00 0.00 0.00; C -0.99 1.02 2.29; H -1.11 1.96 2.87; H -0.74 0.25 3.04; H -1.99 0.82 1.90; C 1.86 -0.28 -1.19; H 1.64 -0.76 -2.16; H 2.60 -0.90 -0.67; H 2.33 0.70 -1.38; C -0.11 1.18 -2.11; H 0.64 1.04 -2.88; C -0.09 2.18 -1.10; H 0.67 2.95 -0.98; C -1.29 2.07 -0.37; H -1.61 2.73 0.44; C -2.00 0.95 -0.85; H -2.96 0.60 -0.47; C -1.27 0.42 -1.95; H -1.58 -0.42 -2.58; C -0.20 -2.28 -0.72; H 0.05 -2.54 -1.74; C -1.47 -1.91 -0.23; H -2.39 -1.84 -0.82; C -1.35 -1.61 1.14; H -2.16 -1.28 1.79; C 0.00 -1.83 1.52; H 0.42 -1.69 2.51; C 0.70 -2.27 0.38; H 1.75 -2.53 0.34; Zn 0.66 2.07 1.52; C 1.11 4.00 1.64; H 1.04 4.34 2.69; H 0.35 4.60 1.10; C 2.50 4.32 1.09; H 3.29 3.77 1.63; H 2.61 4.03 0.03; H 2.76 5.40 1.14; C 2.13 0.59 1.41; H 2.93 1.09 0.84; H 2.23 -0.47 1.19; C 2.37 0.76 2.93; H 2.35 1.81 3.27; H 3.36 0.37 3.22; H 1.62 0.21 3.52"}], "lowest_complexes_found": [{"what": "the products' complex", "enthalpy_over_the_free_reactants_at_298_K_kJ_mol": {"ωB97M-V": -33.4, "PW6B95-D3(BJ)": -37.6, "PBE0-D3(BJ)": -31.0, "r²SCAN-D4": -30.0, "range": "7.6 kJ/mol, 23% of their mean size", "signs": "agree"}, "entropy_at_298_K_J_mol_K": -184.3, "parting": ["Ti–C 4.77 Å, order 0.00", "Zn–C 3.20 Å, order 0.06"], "forming": ["Ti–C 2.16 Å, order 1.01", "Zn–C 1.96 Å, order 1.00"], "charge_on_the_first_reactants_atoms_e": -0.06}, {"what": "the reactants' complex", "enthalpy_over_the_free_reactants_at_298_K_kJ_mol": {"ωB97M-V": -25.6, "PW6B95-D3(BJ)": -27.8, "PBE0-D3(BJ)": -23.4, "r²SCAN-D4": -22.0, "range": "5.8 kJ/mol, 23% of their mean size", "signs": "agree"}, "entropy_at_298_K_J_mol_K": -185.6, "parting": ["Ti–C 2.15 Å, order 1.07", "Zn–C 1.97 Å, order 0.95"], "forming": ["Ti–C 4.80 Å, order 0.00", "Zn–C 3.11 Å, order 0.06"], "charge_on_the_first_reactants_atoms_e": 0.03}]}], "rates": {"°C": [100, 200, 300, 400], "log10_rate_constant_cm3_per_molecule_and_s": {"ωB97M-V": [-31.1, -28.2, -26.2, -24.9], "PW6B95-D3(BJ)": [-27.6, -25.4, -23.9, -22.9], "PBE0-D3(BJ)": [-30.2, -27.5, -25.7, -24.4], "r²SCAN-D4": [-29.0, -26.5, -24.9, -23.7], "range": [3.5, 2.8, 2.3, 2.0]}, "ωB97M-V_log10_chance_per_collision": [-21.5, -18.6, -16.7, -15.4], "ωB97M-V_limited_at_300_°C_by": "a saddle", "ωB97M-V_tunnelling_factor_at_the_highest_saddle": [1.0, 1.0, 1.0, 1.0]}, "run_times": ["search over shapes, conformers and spins, with the learned potential OrbMol-v2, 2 runs (29 to 32 atoms): 190 to 256 s each on 16 vCPUs (AMD EPYC).", "ωB97X-D3(BJ) relaxations and vibrations, and single points in four functionals, in PySCF, 2 runs (15 to 29 atoms): 303 to 4,002 s each on 8 vCPUs (AMD EPYC).", "search over shapes, conformers and spins, with the learned potential OrbMol-v2, 2 runs (12 to 15 atoms): 16 to 30 s each on 4 vCPUs (AMD EPYC, Intel Xeon).", "ωB97X-D3(BJ) relaxations and vibrations, and single points in four functionals, in PySCF (32 atoms): 3,918 s on 16 vCPUs (AMD EPYC).", "ωB97X-D3(BJ) relaxations and vibrations, and single points in four functionals, in PySCF (12 atoms): 303 s on 4 vCPUs (Intel Xeon).", "search for a reaction's path, with the learned potential OrbMol-v2 (44 atoms): 3,286 s on 16 vCPUs (AMD EPYC).", "ωB97X-D3(BJ) saddle search and vibrations, and single points in four functionals, in PySCF (44 atoms): 7,447 s on 32 vCPUs (AMD EPYC).", "ωB97X-D3(BJ) relaxation of a complex, its vibrations, and single points in four functionals, in PySCF, 2 runs (44 atoms): 10,149 to 12,125 s each on 32 vCPUs (AMD EPYC).", "search for a reaction's path, with the learned potential OrbMol-v2 (44 atoms): 3,510 s on 32 vCPUs (AMD EPYC)."]}